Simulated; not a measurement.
{"formula": "Ca2LaNbO6", "space_group": "Pc", "property": "elastic stiffness", "method": {"name": "r²SCAN, from the stresses under strains of about 1% with the atoms relaxed, at 0 K", "program": "dft", "known_error": "In our tests of r²SCAN on semiconductors and insulators without moments, the bulk modulus was typically 6% from the measured one (167 crystals), and the shear modulus 4%, mostly too high (57)."}, "notes": ["The constants are the independent ones, in Voigt's notation, with x along a and y in the plane of a and b.", "The first three moduli are a polycrystal's, as Hill's means of Reuss's and Voigt's bounds, and they give the sound speeds and the Debye temperature. The hydrostatic bulk modulus is a single crystal's, in the limit of zero pressure. The minimum conductivity is Cahill's estimate of what vibrations alone would carry in the same solid fully disordered, at high temperature, and isn't the crystal's.", "An elastically stable crystal can still have unstable vibrations.", "The remaining notes are on the crystal's structure and ground state.", "In a wide-gap oxide of Ti, V, Nb, Ta, Mo or W, the gap in r²SCAN is typically 0 to 15% below the measured edge of absorption, by our tests."], "values": {"bulk_modulus_GPa": 139, "shear_modulus_GPa": 65.6, "young_modulus_GPa": 170, "poisson_ratio": 0.3, "elastically_stable": true, "elastic_constants_GPa": {"C11": 230, "C12": 112, "C13": 90.1, "C22": 232, "C23": 86.4, "C33": 212, "C44": 74.1, "C55": 63.5, "C66": 67.5, "C15": 0.4, "C25": -16.4, "C35": 16.7, "C46": -5.5}, "density_g_per_cm3": 4.97, "hydrostatic_bulk_modulus_GPa": 138, "bulk_modulus_bounds_GPa": [138, 139], "shear_modulus_bounds_GPa": [64.3, 66.8], "universal_anisotropy_index": 0.2, "bulk_over_shear_modulus": 2.11, "young_moduli_along_x_y_z_GPa": [163, 161, 160], "linear_compressibilities_along_x_y_z_per_TPa": [2.14, 2.17, 2.93], "longitudinal_sound_speed_km_per_s": 6.74, "transverse_sound_speed_km_per_s": 3.63, "mean_sound_speed_km_per_s": 4.05, "debye_temperature_K": 505, "minimum_lattice_thermal_conductivity_W_per_m_K": 1.4}, "structure": {"cell": {"a": 5.658, "b": 5.903, "c": 9.924, "beta": 124.66}, "sites": [["Ca", "2a", 0, 0.1942, 0], ["Ca", "2a", 0.2284, 0.2478, 0.7461], ["La", "2a", 0.461, 0.3036, 0.4913], ["Nb", "2a", 0.7265, 0.2474, 0.2437], ["O", "2a", 0.0674, 0.0676, 0.2998], ["O", "2a", 0.3893, 0.4273, 0.1934], ["O", "2a", 0.4823, 0.0314, 0.6762], ["O", "2a", 0.617, 0.2978, 0.0165], ["O", "2a", 0.8454, 0.1949, 0.4751], ["O", "2a", 0.9694, 0.4706, 0.8139]], "relaxed_in": "r²SCAN", "starting_structure": "a guess, made by putting other elements into another crystal's structure, and relaxing or resizing it with learned potentials"}, "ground_state": {"method": "r²SCAN", "program": "dft", "energy_above_hull_meV_per_atom": 0, "magnetic_order": "none"}, "run_times": {"this_property": ["r²SCAN relaxation in a fixed cell for the elastic constants, 9 runs (20 atoms, 72 k-points): from 18 s (4 steps) to 40 s (6 steps) on 16 vCPUs (AMD EPYC), summing to 4.0 min."]}}